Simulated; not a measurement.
{"series": "Wet etching by H₃O⁺ (hydrolysis), with 3 further water molecules: SiH₂(OH) bound to a dopant", "what_changes": "the group that leaves", "about": "These values are gathered from the members' own records, and the series may have further members that aren't given here. A pair of members is compared in the methods that have both. The methods disagree on it if two put it in opposite orders, each by more than any stated margin, and it's otherwise too close to tell if one is within that margin. Signs are counted likewise. A percentage is null where the mean size is within the margin. Agreement between methods doesn't show that they're right.", "quantities": [{"quantity": "the free-energy barrier at 25 °C, in kJ/mol, as the largest rise from the separate reactants, their complex or an intermediate", "methods_and_checks": ["Each cluster is a free molecule, whose name gives the bond that breaks after a dash, or as atoms 1 and 2 of its SMILES, and one step's rate isn't a film's etch rate. The functionals' values are def2-TZVPD single points by PySCF 2.15.1, in SMD water unless another continuum is named, on B3LYP-D4's structures, which a learned potential proposed, and with B3LYP-D4's vibrations. Any CCSD(T) is Psi4 1.11's DLPNO, with MP2's correction to the basis limit and ωB97M-V's solvation. The separate reactants are the cluster alone, and the etchant with its waters, each at 1 mol/L but for water, which is pure. Every method's barrier is along the path whose top is the lowest found by ωB97M-V, though it may start from a minimum beside that path, and every method's highest free energy is on that same path, which needn't be the lowest by the other methods. These calculations missed their check against measurements. ωB97M-V's barriers are 13 kJ/mol (17%) off on average for molecules in water, and order 49 of 53 clearly different pairs rightly, but its differences are about as far off as the measured ones are large. Against films' etch rates it's 27 kJ/mol (30%) off for Si, Ge and their compounds, and 44 (54%) too low for metals' oxides. It orders only 24 of 35 clear pairs of films rightly, and wrongly makes nitride faster than silica in dilute HF, and Ge slower than Si in H₂O₂.", "H₃O⁺ has to stay beside the bond, and one of its own few waters attacks, so its barrier is probably higher than in a bath. ", "Water's own path also runs in such a bath, so a barrier above water's doesn't mean that this etchant slows the step."], "members": [{"member": "SiH₂(OH)–SiH₃", "note": "Direct.", "PBE0-D3(BJ)": 150.7, "r²SCAN-D4": 148.8, "LC-ωPBE-D3(BJ)": 168.4, "CCSD(T)": 163.3, "ωB97M-V in C-PCM": 170.6}, {"member": "SiH₂(OH)–BH₃⁻", "note": "Direct.", "PBE0-D3(BJ)": 63.2, "r²SCAN-D4": 59.5, "LC-ωPBE-D3(BJ)": 70.3, "CCSD(T)": 67.4, "ωB97M-V in C-PCM": 53.4}, {"member": "SiH₂(OH)–PH₂", "note": "Direct.", "PBE0-D3(BJ)": 65.4, "r²SCAN-D4": 63.2, "LC-ωPBE-D3(BJ)": 70.6, "CCSD(T)": 79.4, "ωB97M-V in C-PCM": 73.6}, {"member": "SiH₂(OH)–AsH₂", "note": "Associative. Its record lists a doubt.", "PBE0-D3(BJ)": 73.9, "r²SCAN-D4": 72.8, "LC-ωPBE-D3(BJ)": 76.9, "CCSD(T)": 93.3, "ωB97M-V in C-PCM": 94.6}, {"member": "SiH₂(OH)–SbH₂", "note": "Associative.", "PBE0-D3(BJ)": 104.9, "r²SCAN-D4": 107.5, "LC-ωPBE-D3(BJ)": 99.3, "CCSD(T)": 114.2, "ωB97M-V in C-PCM": 125.9}]}, {"quantity": "the path's highest free energy above the separate reactants at 25 °C, in kJ/mol", "methods_and_checks": ["Each cluster is a free molecule, whose name gives the bond that breaks after a dash, or as atoms 1 and 2 of its SMILES, and one step's rate isn't a film's etch rate. The functionals' values are def2-TZVPD single points by PySCF 2.15.1, in SMD water unless another continuum is named, on B3LYP-D4's structures, which a learned potential proposed, and with B3LYP-D4's vibrations. Any CCSD(T) is Psi4 1.11's DLPNO, with MP2's correction to the basis limit and ωB97M-V's solvation. The separate reactants are the cluster alone, and the etchant with its waters, each at 1 mol/L but for water, which is pure. Every method's barrier is along the path whose top is the lowest found by ωB97M-V, though it may start from a minimum beside that path, and every method's highest free energy is on that same path, which needn't be the lowest by the other methods. These calculations missed their check against measurements. ωB97M-V's barriers are 13 kJ/mol (17%) off on average for molecules in water, and order 49 of 53 clearly different pairs rightly, but its differences are about as far off as the measured ones are large. Against films' etch rates it's 27 kJ/mol (30%) off for Si, Ge and their compounds, and 44 (54%) too low for metals' oxides. It orders only 24 of 35 clear pairs of films rightly, and wrongly makes nitride faster than silica in dilute HF, and Ge slower than Si in H₂O₂.", "H₃O⁺ has to stay beside the bond, and one of its own few waters attacks, so its barrier is probably higher than in a bath. ", "Water's own path also runs in such a bath, so a barrier above water's doesn't mean that this etchant slows the step."], "members": [{"member": "SiH₂(OH)–SiH₃", "PBE0-D3(BJ)": 150.7, "r²SCAN-D4": 148.8, "LC-ωPBE-D3(BJ)": 168.4, "CCSD(T)": 163.3, "ωB97M-V in C-PCM": 170.6}, {"member": "SiH₂(OH)–BH₃⁻", "PBE0-D3(BJ)": 63.2, "r²SCAN-D4": 59.5, "LC-ωPBE-D3(BJ)": 70.3, "CCSD(T)": 67.4, "ωB97M-V in C-PCM": 53.4}, {"member": "SiH₂(OH)–PH₂", "PBE0-D3(BJ)": 65.4, "r²SCAN-D4": 63.2, "LC-ωPBE-D3(BJ)": 70.6, "CCSD(T)": 79.4, "ωB97M-V in C-PCM": 73.6}, {"member": "SiH₂(OH)–AsH₂", "PBE0-D3(BJ)": 73.9, "r²SCAN-D4": 72.8, "LC-ωPBE-D3(BJ)": 76.9, "CCSD(T)": 93.3, "ωB97M-V in C-PCM": 94.6}, {"member": "SiH₂(OH)–SbH₂", "PBE0-D3(BJ)": 104.9, "r²SCAN-D4": 107.5, "LC-ωPBE-D3(BJ)": 99.3, "CCSD(T)": 114.2, "ωB97M-V in C-PCM": 125.9}]}]}